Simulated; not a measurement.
{"material": "I4/mmm SrGa₄(112) on P-4m2 InGaAs₂(100) [zincblende (110)]", "family": "metals on semiconductors and insulators", "design": {"substrate": "InGaAs2", "film": "SrGa4", "fit": 1}, "method": "One abrupt interface between two stoichiometric slabs in vacuum, at 0 K, with the film strained to the substrate. Indices are on the axes of each space group's standard setting. Each crystal was relaxed beforehand in r²SCAN+rVV10 in VASP. The learned potential PET-MAD ranked its faces and endings, and with D3 chose the arrangement, and but for magnetic metals and some other magnets set the film's thinning and inner displacements and each slab's far face, which DFT holds as they are. r²SCAN+rVV10 in our DFT code (PAW, 480 eV, dipole correction) relaxed up to 6 Å on each side of the interface, and the same atoms of each slab alone, for up to three pairs of endings. The values are those of the pair with the highest work of separation less the cost of its two cuts, which is the potential's less what the bare slabs gain in DFT. Band edges are those of the unstrained bulk crystals in HSE06, plus any spin–orbit shift from r²SCAN in VASP, lined up by the atoms' potentials in each slab's middle, and followed to the interface along any field there.", "check_against_measurements": {"summary": "The barriers were compared with published measurements on 249 pairs, whatever face was measured and with a pair's two barriers related by its measured gap, and were 0.45 eV off for electrons and 0.53 for holes (root mean square), with the largest misses on wide gaps. Their differences between two substrates under one metal beat predicting none, though for electrons only narrowly without the gaps of over 5 eV, but those between two metals on one substrate didn't: they were 0.44 eV off against 0.38, though 70% of those measured at 0.2 eV or more had the right sign. The works were compared with those of 62 pairs, mostly from liquid drops on ceramics or glass and then raised by 28% (the median by which the solid metals' calculated surface energies exceed their liquids' measured surface tensions), and were 0.76 J/m² too high on average, most of all on nitrides, SiC and diamond, and their differences were worse than predicting none (1.04 against 0.54 J/m²). The dipole is unchecked. Where two metals' barriers were calculated to differ by 0.65 eV or more, the measured difference was typically a third of that, so a ranking of metals is the calculation's, and may not hold in real contacts. The 25 electron barriers that were calculated at 0.6 eV or less, with 1.5 eV or more for holes, were 0.5 eV too low on average. About a fifth of the library was added after this comparison: most of its magnets, ordered alloys and semimetals, every crystal of over 24 atoms, and those with Pr, Nd or a noble gas. Eleven electron barriers with those metals, seven of them Cr's, were then 0.77 eV off, or 0.43 without Cr on BN, which was 2.2 eV too low. Three more were stopped unfinished.", "properties": {"electron barrier": {"bar": "missed, with an error in a change of substrate of 0.63 eV, against a bar of 0.40 and 1.31 for predicting no change", "least_change_taken_as_resolved": "0.65 eV"}, "hole barrier": {"bar": "missed, with an error in a change of substrate of 0.80 eV, against a bar of 0.40 and 1.71 for predicting no change", "least_change_taken_as_resolved": "0.8 eV"}}, "failed": {"a barrier's change between two metals on one substrate": "an error of 0.44 eV, against a bar of 0.40 and 0.38 for predicting no change", "work of separation": "an error in a change of 1.04 J/m², against a bar of 0.45 and 0.54 for predicting no change"}}, "known_limit": "Against measurements of liquid metals on crystals with a gap, this method's works of separation did worse than predicting no change. They are those of ideal, clean faces, and can be many times the measured ones, above all on diamond, SiC and nitrides.", "warnings": ["Under this face, InGaAs₂'s ordered cell has planes with unlike shares of In and Ga, where a random alloy's are alike. So its bare levels and the values belong to this ordering and ending, and needn't be the alloy's.", "InGaAs₂ is a small ordered cell, which stands for a crystal whose mixed atoms are usually disordered. Its gap and band edges may differ from a random one's by a few tenths of an eV.", "Nothing tests how far the two crystals would react in time, or whether this interface could be grown. Other faces, endings or oxygen contents can give very different values."], "caution": "Some of these results are doubtful; see the notes after them.", "substrate": {"formula": "InGaAs2", "space_group": "P-4m2", "lattice_lengths_A": [4.129, 4.129, 5.929], "face": "(100)", "cells_in_the_ending": 1, "outer_planes_before_relaxing": "InAs, GaAs at 2.1 Å", "on_the_relaxed_bare_face": "each element's outermost atom lies at a depth of 0.0 Å for As, 0.6 Å for In and 2.2 Å for Ga", "hse06_gap_eV": 0.56, "r2scan_rvv10_gap_without_spin_orbit_coupling_eV": 0.33, "spin_orbit_coupling_included": true, "bare_ionisation_energy_eV": 4.94, "bare_electron_affinity_eV": 4.38}, "film": {"formula": "SrGa4", "space_group": "I4/mmm", "lattice_lengths_A": [4.405, 4.405, 10.643], "face": "(112)", "cells_in_the_ending": 1, "outer_planes_before_relaxing": "Ga, SrGa₂ at 0.6 Å, Ga at 1.3 Å, Ga at 2.7 Å", "on_the_relaxed_bare_face": "each element's outermost atom lies at a depth of 0.0 Å for Ga and 0.4 Å for Sr", "note": "The lattice lengths are the unstrained crystal's, and the bare levels the strained film's.", "bare_work_function_eV": 3.86}, "fit": "2 cells of SrGa₄(112) on 3 of InGaAs₂(100), with [11-1] along [001], in 73.4 Å² and 122 atoms; the film is strained by −0.6% and −3.8% in the plane and +1.9% along its normal", "values": {"electron_barrier_eV": 0.2, "hole_barrier_eV": 0.36, "work_of_separation_J_per_m2": 1.05, "shortest_distance_across_A": 2.51, "interface_dipole_eV": -0.72}, "standard_errors": {"electron_barrier_eV": 0.2, "hole_barrier_eV": 0.2, "interface_dipole_eV": 0.2}, "definitions": {"electron_barrier_eV": "The substrate's conduction edge less the Fermi level.", "hole_barrier_eV": "The Fermi level less the substrate's valence edge.", "work_of_separation_J_per_m2": "The energy to part the interface into two relaxed slabs, with the film still strained.", "shortest_distance_across_A": "The shortest distance between an atom of the substrate and one of the film.", "interface_dipole_eV": "How far joining raises the film's levels against the substrate's, from where a common vacuum level puts them.", "standard_errors": "Rough allowances for tied endings, a field in a slab, charge in r²SCAN's bands or a semimetal's gap on the k-mesh. They aren't statistical, and leave out the method's own error."}, "search": ["the learned potential PET-MAD, with D3's dispersion, relaxed 32 placings of 2 pairs of endings, and has a work of separation of 1.12 J/m² for this one", "InGaAs₂ ends, before relaxing and in one cell of its face, in InAs, GaAs at 2.1 Å", "SrGa₄ ends, before relaxing and in one cell of its face, in Ga, SrGa₂ at 0.6 Å, Ga at 1.3 Å, Ga at 2.7 Å", "InGaAs₂'s indices are on its ordered cell's axes, and its (100) is the (110) face of its parent zincblende"], "other_endings": ["in the same DFT with InGaAs₂ ending in GaAs, InAs at 2.1 Å, which ranks 0.14 J/m² behind: electron barrier 0.24 eV, hole barrier 0.32 eV, dipole −1.00 eV and work of separation 0.92 J/m², with a bare ionisation energy of 5.17 eV for InGaAs₂ and Ga–As nearest across (its joined cell's furthest atom, of Ga, moved 0.52 Å; less sure, for charge in r²SCAN's own bands)"], "bonding": "shortest distance across 2.51 Å (Ga–As, the film's atom first); contacts within 1.17 times their covalent radii and 0.7 Å of both atoms' shortest: Ga–As 2.7 per nm² at 2.51 Å, Ga–In 5.4 per nm² at 2.76–2.98 Å, Sr–As 1.4 per nm² at 2.92 Å, Sr–In 1.4 per nm² at 3.22 Å", "structure": {"cell_A": [[0.0, 5.929, 0.0], [-12.386, 0.0, 0.0], [0.0, 0.0, 50.4]], "symbols": "Ga As In As Ga As In As Ga As In As Ga As In As Ga As In As Ga As In As Ga As In As Ga As In As Ga As In As Ga As In As Ga As In As Ga As In As Ga As In As Ga As In As Ga As In As Ga As In As Ga As In As Ga As In As Ga Sr Ga Ga Ga Ga Sr Ga Ga Ga Ga Sr Ga Ga Ga Ga Sr Ga Ga Ga Ga Sr Ga Ga Ga Ga Sr Ga Ga Ga Ga Sr Ga Ga Ga Ga Sr Ga Ga Ga Ga Sr Ga Ga Ga Ga Sr Ga Ga Ga", "substrate_atoms": 72, "positions_from_the_learned_potential_A": [[-6.2, 2.57, 7.46], [-8.26, 1.47, 6.7], [-8.26, 0.03, 8.93], [-6.19, 4.35, 9.13], [-6.19, 2.94, 11.17], [-8.26, 1.56, 11.1], [-8.26, 0.0, 13.2], [-6.19, 4.33, 13.2], [-6.19, 2.96, 15.27], [-8.26, 1.6, 15.27], [-8.26, 0.0, 17.33], [-6.19, 4.33, 17.33], [-6.19, 2.96, 19.4], [-8.26, 1.6, 19.4], [-8.26, 0.0, 21.46], [-6.19, 4.33, 21.46], [-6.19, 2.96, 23.52], [-8.26, 1.6, 23.52], [-8.24, 0.02, 25.6], [-6.19, 4.34, 25.58], [-6.21, 3.0, 27.65], [-8.26, 1.63, 27.66], [-8.4, 0.01, 29.72], [-6.23, 4.39, 29.7], [-2.07, 2.57, 7.46], [-4.13, 1.47, 6.7], [-4.13, 0.03, 8.93], [-2.07, 4.35, 9.13], [-2.06, 2.94, 11.17], [-4.13, 1.56, 11.1], [-4.13, 0.0, 13.2], [-2.06, 4.33, 13.2], [-2.06, 2.96, 15.27], [-4.13, 1.6, 15.27], [-4.13, 0.0, 17.33], [-2.06, 4.33, 17.33], [-2.06, 2.96, 19.4], [-4.13, 1.6, 19.4], [-4.13, 0.0, 21.46], [-2.06, 4.33, 21.46], [-2.06, 2.96, 23.52], [-4.13, 1.6, 23.52], [-4.13, 0.02, 25.62], [-2.08, 4.34, 25.58], [-2.05, 3.0, 27.65], [-4.13, 1.64, 27.71], [-4.14, 0.26, 29.9], [-2.05, 4.39, 29.7], [-10.33, 2.57, 7.46], [-0.0, 1.47, 6.7], [-12.39, 0.03, 8.93], [-10.32, 4.35, 9.13], [-10.32, 2.94, 11.17], [-12.38, 1.56, 11.1], [0.0, 0.0, 13.2], [-10.32, 4.33, 13.2], [-10.32, 2.96, 15.27], [0.0, 1.6, 15.27], [0.0, 0.0, 17.33], [-10.32, 4.33, 17.33], [-10.32, 2.96, 19.4], [0.0, 1.6, 19.4], [0.0, 0.0, 21.46], [-10.32, 4.33, 21.46], [-10.32, 2.96, 23.52], [0.0, 1.6, 23.52], [-0.03, 0.02, 25.6], [-10.33, 4.37, 25.52], [-10.33, 2.98, 27.51], [-0.0, 1.62, 27.67], [-12.26, 0.0, 29.72], [-10.33, 4.17, 29.58], [-7.24, 5.58, 43.7], [-10.34, 4.35, 43.32], [-5.47, 1.37, 43.3], [-9.02, 1.37, 43.3], [-7.24, 3.18, 42.92], [-10.34, 0.86, 41.04], [-7.24, 5.69, 40.44], [-8.66, 2.73, 40.61], [-5.82, 2.73, 40.61], [-10.34, 4.57, 39.96], [-7.25, 2.36, 38.4], [-10.34, 1.29, 37.8], [-5.63, 4.25, 37.8], [-8.85, 4.26, 37.79], [-7.24, 0.22, 37.19], [-10.34, 3.87, 35.65], [-7.24, 2.81, 35.02], [-8.7, 5.8, 35.05], [-5.74, 5.77, 35.11], [-10.34, 1.72, 34.33], [-7.19, 5.4, 32.96], [-10.33, 4.44, 32.5], [-5.53, 1.28, 32.33], [-8.84, 1.43, 32.04], [-7.08, 3.2, 31.73], [-1.05, 5.58, 43.7], [-4.15, 4.35, 43.32], [-11.66, 1.37, 43.3], [-2.82, 1.37, 43.3], [-1.05, 3.18, 42.92], [-4.15, 0.86, 41.04], [-1.05, 5.69, 40.44], [-2.47, 2.73, 40.61], [-12.02, 2.73, 40.61], [-4.14, 4.57, 39.96], [-1.06, 2.36, 38.4], [-4.15, 1.29, 37.8], [-11.83, 4.25, 37.8], [-2.66, 4.26, 37.79], [-1.04, 0.22, 37.19], [-4.14, 3.87, 35.7], [-1.04, 2.81, 35.02], [-2.54, 5.77, 35.11], [-11.96, 5.8, 35.05], [-4.14, 1.71, 34.53], [-1.08, 5.4, 32.96], [-4.14, 4.21, 32.44], [-11.82, 1.44, 32.05], [-2.74, 1.28, 32.33], [-1.19, 3.2, 31.72]], "relaxed_positions_A": [[-6.2, 2.57, 7.46], [-8.26, 1.47, 6.7], [-8.26, 0.03, 8.93], [-6.19, 4.35, 9.13], [-6.19, 2.94, 11.17], [-8.26, 1.56, 11.1], [-8.26, 0.0, 13.2], [-6.19, 4.33, 13.2], [-6.19, 2.96, 15.27], [-8.26, 1.6, 15.27], [-8.26, 0.0, 17.33], [-6.19, 4.33, 17.33], [-6.19, 2.96, 19.4], [-8.26, 1.6, 19.4], [-8.26, 0.0, 21.46], [-6.19, 4.33, 21.46], [-6.19, 2.96, 23.52], [-8.26, 1.6, 23.52], [-8.23, 0.01, 25.6], [-6.18, 4.33, 25.58], [-6.21, 3.01, 27.66], [-8.26, 1.63, 27.66], [-8.42, 0.01, 29.72], [-6.24, 4.4, 29.7], [-2.07, 2.57, 7.46], [-4.13, 1.47, 6.7], [-4.13, 0.03, 8.93], [-2.07, 4.35, 9.13], [-2.06, 2.94, 11.17], [-4.13, 1.56, 11.1], [-4.13, 0.0, 13.2], [-2.06, 4.33, 13.2], [-2.06, 2.96, 15.27], [-4.13, 1.6, 15.27], [-4.13, 0.0, 17.33], [-2.06, 4.33, 17.33], [-2.06, 2.96, 19.4], [-4.13, 1.6, 19.4], [-4.13, 0.0, 21.46], [-2.06, 4.33, 21.46], [-2.06, 2.96, 23.52], [-4.13, 1.6, 23.52], [-4.13, 0.02, 25.63], [-2.08, 4.33, 25.58], [-2.05, 3.01, 27.66], [-4.13, 1.65, 27.71], [-4.14, 0.26, 29.91], [-2.04, 4.4, 29.7], [-10.33, 2.57, 7.46], [-0.0, 1.47, 6.7], [-12.39, 0.03, 8.93], [-10.32, 4.35, 9.13], [-10.32, 2.94, 11.17], [-12.38, 1.56, 11.1], [0.0, 0.0, 13.2], [-10.32, 4.33, 13.2], [-10.32, 2.96, 15.27], [0.0, 1.6, 15.27], [0.0, 0.0, 17.33], [-10.32, 4.33, 17.33], [-10.32, 2.96, 19.4], [0.0, 1.6, 19.4], [0.0, 0.0, 21.46], [-10.32, 4.33, 21.46], [-10.32, 2.96, 23.52], [0.0, 1.6, 23.52], [-0.03, 0.01, 25.61], [-10.32, 4.38, 25.51], [-10.33, 2.97, 27.49], [-0.0, 1.63, 27.66], [-12.23, 0.01, 29.72], [-10.33, 4.15, 29.57], [-7.24, 5.63, 43.74], [-10.33, 4.39, 43.36], [-5.46, 1.42, 43.34], [-9.01, 1.42, 43.33], [-7.23, 3.22, 42.96], [-10.34, 0.91, 41.07], [-7.24, 5.74, 40.48], [-8.65, 2.78, 40.65], [-5.81, 2.78, 40.65], [-10.33, 4.62, 40.0], [-7.25, 2.41, 38.44], [-10.33, 1.34, 37.83], [-5.63, 4.3, 37.84], [-8.84, 4.31, 37.83], [-7.23, 0.27, 37.23], [-10.33, 3.87, 35.66], [-7.25, 2.82, 35.05], [-8.69, 5.8, 35.06], [-5.76, 5.77, 35.13], [-10.33, 1.72, 34.34], [-7.18, 5.38, 32.96], [-10.33, 4.41, 32.48], [-5.53, 1.27, 32.35], [-8.82, 1.39, 32.08], [-7.08, 3.19, 31.73], [-1.04, 5.63, 43.74], [-4.14, 4.39, 43.36], [-11.65, 1.42, 43.34], [-2.82, 1.42, 43.33], [-1.04, 3.22, 42.96], [-4.14, 0.91, 41.07], [-1.04, 5.74, 40.48], [-2.46, 2.78, 40.65], [-12.01, 2.78, 40.65], [-4.14, 4.62, 40.0], [-1.05, 2.41, 38.44], [-4.14, 1.34, 37.83], [-11.82, 4.3, 37.84], [-2.65, 4.31, 37.83], [-1.03, 0.27, 37.23], [-4.14, 3.88, 35.69], [-1.03, 2.82, 35.05], [-2.51, 5.77, 35.14], [-11.97, 5.8, 35.06], [-4.14, 1.7, 34.56], [-1.1, 5.38, 32.96], [-4.14, 4.2, 32.44], [-11.84, 1.39, 32.08], [-2.74, 1.27, 32.35], [-1.2, 3.19, 31.73]], "largest_force_eV_per_A": 0.021}, "notes_on_the_results": {"warnings": ["The Fermi level has reached r²SCAN's own conduction band, whose carriers hold it back, so the barriers are less sure. The edges are read just behind the relaxed atoms."]}, "run_times": ["structure search with the learned potential PET-MAD and D3 (122 atoms): 160 s on 16 vCPUs (AMD EPYC).", "r²SCAN+rVV10 potentials and edges of a bulk crystal in our DFT code (4 atoms): 6 s on 16 vCPUs (AMD EPYC).", "HSE06 band edges of a bulk crystal in our DFT code (4 atoms): 7 s on 16 vCPUs (AMD EPYC).", "r²SCAN+rVV10 relaxation of a slab in our DFT code, 5 runs (50 to 122 atoms): 85 to 456 s each on 16 vCPUs (AMD EPYC, Intel Xeon).", "r²SCAN+rVV10 single point of a slab in our DFT code, 2 runs (122 atoms): 305 to 381 s each on 60 vCPUs (Intel Xeon).", "r²SCAN+rVV10 single point of a slab in our DFT code, 3 runs (50 to 72 atoms): 78 to 218 s each on 16 vCPUs (AMD EPYC, Intel Xeon)."]}